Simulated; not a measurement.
{"series": "Adsorption of Si(OEt)4 on H-ended (100) faces", "what_changes": "the semiconductor", "about": "These values are gathered from the members' own records, and the series may have further members that aren't given here. A pair of members is compared in the methods that have both. The methods disagree on it if two put it in opposite orders, each by more than any stated margin, and it's otherwise too close to tell if one is within that margin. Signs are counted likewise. A percentage is null where the mean size is within the margin. Agreement between methods doesn't show that they're right.", "quantities": [{"quantity": "adsorption energy, in eV", "methods_and_checks": ["Plane-wave PAW DFT, with one adsorbate in a periodic slab's cell. A learned potential proposed the poses, r²SCAN+rVV10 relaxed the best, and the other functionals took its lowest structure, which they relaxed again on metals and left as it was elsewhere, so another form may be lower in them. Each value is for the lowest structure found in which the adsorbate stays whole, counted from the clean slab and the free adsorbate, and is negative for binding. A member that reacted in every start, or in effect in its lowest structure, is missing. Reactions weren't searched for and no barrier was calculated, so a member with no remark on a lower product may be only metastable too. Members can also differ in their cell, as each one's coverage shows, and unlike surfaces in their slab's thickness and in how fully they're ended."], "members": [{"member": "Si(100)-(2×1), with one H on each dimer atom", "note": "0.8 per nm²; no bond to the surface; its class is unchecked against measurements", "r²SCAN+rVV10": -0.56, "rev-vdW-DF2": -0.56, "RPBE-D3": -0.57, "HSE06-D3": -0.71, "ωB97M-V": -0.69}, {"member": "Si₀.₅Ge₀.₅(100)-(2×1), with one H on each dimer atom", "note": "0.8 per nm²; no bond to the surface; its class is unchecked against measurements", "r²SCAN+rVV10": -0.58, "rev-vdW-DF2": -0.54, "RPBE-D3": -0.55, "HSE06-D3": -0.71, "ωB97M-V": -0.72}, {"member": "Ge(100)-(2×1), with one H on each dimer atom", "note": "0.8 per nm²; no bond to the surface; its class is unchecked against measurements", "r²SCAN+rVV10": -0.57, "rev-vdW-DF2": -0.51, "RPBE-D3": -0.56, "HSE06-D3": -0.71, "ωB97M-V": -0.68}], "agreement": {"margin": 0.05, "all methods": {"on_each_member's_sign": {"agree": 3, "disagree": 0}, "on_each_pair's_order": {"agree": 0, "disagree": 0, "too_close_to_tell": 3}}, "rev-vdW-DF2 against r²SCAN+rVV10": {"on_each_member's_sign": {"agree": 3, "disagree": 0}, "on_each_pair's_order": {"agree": 0, "disagree": 0, "too_close_to_tell": 3}, "mean_difference": 0.0333, "mean_absolute_difference_as_percent_of_the_mean_size": 5.8, "mean_absolute_difference_in_changes_between_members_as_percent_of_their_mean_size": null}, "RPBE-D3 against r²SCAN+rVV10": {"on_each_member's_sign": {"agree": 3, "disagree": 0}, "on_each_pair's_order": {"agree": 0, "disagree": 0, "too_close_to_tell": 3}, "mean_difference": 0.01, "mean_absolute_difference_as_percent_of_the_mean_size": 2.9, "mean_absolute_difference_in_changes_between_members_as_percent_of_their_mean_size": null}, "HSE06-D3 against r²SCAN+rVV10": {"on_each_member's_sign": {"agree": 3, "disagree": 0}, "on_each_pair's_order": {"agree": 0, "disagree": 0, "too_close_to_tell": 3}, "mean_difference": -0.14, "mean_absolute_difference_as_percent_of_the_mean_size": 24.6, "mean_absolute_difference_in_changes_between_members_as_percent_of_their_mean_size": null}, "ωB97M-V against r²SCAN+rVV10": {"on_each_member's_sign": {"agree": 3, "disagree": 0}, "on_each_pair's_order": {"agree": 0, "disagree": 0, "too_close_to_tell": 3}, "mean_difference": -0.127, "mean_absolute_difference_as_percent_of_the_mean_size": 22.2, "mean_absolute_difference_in_changes_between_members_as_percent_of_their_mean_size": null}}}]}